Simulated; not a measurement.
{"film": "amorphous In–Ga–Zn oxide (In:Ga:Zn = 1:1:2)", "defect": "one added O", "series": "Added O atoms in amorphous In–Ga–Zn oxide (In:Ga:Zn = 1:1:2), from site to site", "method": "Plane-wave PAW DFT in our DFT code, at the one k-point (¼, ¼, ¼) and at the film's own fixed lattice. r²SCAN found the structures, with the middle of a smooth cutoff at 330 eV in the searches and then at 540 eV. HSE06, DD-PBE0 and HISS are single points at those structures, at 510 eV. DD-PBE0 has 1/ε∞ = 0.28 of exact exchange, by the film's calculated ε∞, and HISS is a double range-separated hybrid. An even number of electrons was relaxed without spin, and then tested for a lower magnetic state in r²SCAN, but in the hybrids only at a peroxide's saddles with a narrow gap. \"HSE06, relaxed\" is no single point, but has each structure converged again in HSE06. At each charge DFT relaxed starting structures about the site. Where a first round of those gave a form of the wanted sort, with an even number of electrons, a learned potential proposed more. The lowest form of that sort was taken, which needn't be the lowest in the cell. Where hops were searched, it then settled, step by step, into any lower minimum that it reaches with its charge kept, either over less than 0.2 eV or, if that minimum is no hop away, by a way no higher than its lowest hop. The film wasn't annealed about it. At −2 the added O is an oxide ion like the rest, and is taken to be the one that is left over when all O are matched to the perfect film's sites by the least movement. At 0 two O are bonded, as a peroxide. The first starts lay within about 3.5 Å of the chosen O, and were followed wherever they relaxed to. The charge −1, which has one hole within 4.2 Å of the added O, was searched from their forms. A single hole counts as trapped if two atoms have at least 0.45 of its spin in r²SCAN, by Hirshfeld's moments. r²SCAN tends to spread a hole, and to distort the film too little about it. It may find none where a hybrid would, and the hybrids' single points may bind one too weakly. That, or a missed form, would make the correlation energy U too low. So a hole was also relaxed in HSE06 directly, with the metals pushed back from one O near the defect, and the spin set there. It began from r²SCAN's lowest minimum, or from the form with no hole, and r²SCAN's starts may include its result. In \"HSE06, relaxed\", levels and comparisons between sites take the lower of the two forms, unless that hole went over 4.2 Å away. Where it's over 0.1 eV the lower, those comparisons leave out the other methods' values that involve this charge, as a film's means always do. They leave out those values in every method where HSE06's hole didn't stay at the defect, and r²SCAN's lies over 0.2 eV above one that spread or went elsewhere. A hop moves the defect by over 1.5 Å, or changes which anions are bonded to each other. It keeps its charge all the way, and in r²SCAN has a barrier back of at least 0.15 eV. Ways on which the charge leaves for a band weren't aimed at, and don't count. An oxide ion often moves by pushing on the next, so any O within 3 Å of it may make that move. But where the spare's own place moves no more than 1.5 Å, it's called a rearrangement, and isn't ranked among the ion's hops. A peroxide's paths were searched without spin, so a lower one on which its two holes part would be missed. A hop's barrier is r²SCAN's highest saddle over the start, with no zero-point energy or correction for images. Where it has several, those within 0.1 eV of that one were tested too, and some lower ones, as where its prefactor is large. So was every saddle at which a peroxide's bond is over 1.6 Å long, or shared with a third O, as the hybrids raise those. Its rate adds the waiting time over any of them that lengthens the wait by a quarter or more in some method. An untested one may still be the slowest. A rate is along that one way, and counts no time in any minimum but the start. A hop's end may fall further. A single hop may be undone, so these aren't the activation energies of diffusion. Climbing-image nudged elastic bands (NEBs) ran towards the likeliest neighbouring minima. A saddle was sought at each hump, and any that converged was relaxed down both sides, until saddles, or NEBs with no hump, joined the two ends, or a few rounds had run. The lowest hops found are given, with each sort of end in turn. Rates are from harmonic transition-state theory with quantum modes and no thermal expansion, times Skodje and Truhlar's tunnelling factor for a parabolic barrier. A prefactor is one saddle's rate divided by exp(−barrier/kT), so it includes the zero-point energy, which the barrier leaves out. Every method's rate has r²SCAN's prefactor, in which any other mode within 15 cm⁻¹ of zero counts as 15. The modes are the whole cell's, at the lower cutoff. Structures and charges are r²SCAN's. A way that was still unjoined after a few rounds of NEBs was dropped, unless those put it under every joined hop, in which case more were run. In, Ga and Zn count as bonded to O, F or N within 2.65, 2.35 and 2.5 Å, and to Cl within 0.35 more. Two anions are bonded within 2.1 Å, or 2.3 with Cl. A metal's count of O leaves out an added O₂. Its bond to O is broken or made if it passes that length by 0.15 Å on both sides.", "film's_making": "The film is modelled by 8 cubic, periodic and stoichiometric cells of 162 atoms, with no surface and no hydrogen of their own. A learned potential cooled each from a melt, at 30 K/ps from 1,900 to 700 K, at no pressure. Most compositions were cooled more slowly, but those like this one then tend to crystallise. r²SCAN relaxed the cells to zero pressure, though a cube keeps a shear stress of about 1 GPa, and aged them: it put a vacancy (neutral, and +2) or a proton at each O, or a hydride beside each metal atom, relaxed, undid that and relaxed again, and kept any form that was over 0.04 eV lower with no O–O or metal–metal bond. A wider search can still find lower ones. A sputtered or ALD film isn't made so, and its structure may differ.", "known_errors": "At 14 sites of seven such defects in two compositions, r²SCAN's search was repeated with about twice the starts and paths. Two, of F and Cl in an O's place, found lower starts and hadn't ended. Of the others' 14 lowest barriers, eight stayed within 0.05 eV, and six fell, by 3 to 23%, so a lower hop is often missed. Converged again in cells four times as large, in r²SCAN at the lower cutoff, 13 barriers moved by 0.06 eV (root mean square; 4% of their mean), and one of them by about 20%. Another, which moves 26 atoms, didn't converge there. At the same structures, 94 r²SCAN barriers, none of them O₂'s, differed in VASP by 0.05 eV (root mean square; 4% of their mean), and the oxide ion's by 9%. Against the RPA at the same structures, 131 barriers of F, Cl, N₂ and the oxide ion differed by 8% in r²SCAN, 4% in HSE06, 5% in DD-PBE0 and 14% in HISS (root mean squares, over their mean of 1.3 eV). But 31 of a peroxide were on average 5% under the RPA's in r²SCAN, and 28% over it in HSE06, 33% in DD-PBE0 and 55% in HISS. These defects' prefactors weren't tested, and nor was the harmonic approximation.", "lab_check": "We know of no measured barrier or rate that is surely this defect's, so these values are unchecked.", "cell": {"atoms": "In18 Ga18 Zn36 O90", "side_Å": 12.91, "film's_density_g/cm³": 5.67}, "site": "cell 7, site 108, an O that was chosen at random, apart from its cell's others, though its defect then led to a lower form of the cell", "charges": [{"charge": "−2", "start": {"it_is": "an oxide ion", "its_anions": [{"atom": "O", "its_metals_(and_how_many_O_each_has)": "Ga at 2.02 Å (5 O), Ga at 2.03 Å (5 O), Zn at 2.04 Å (5 O), Zn at 2.14 Å (4 O)", "Bader_charge_e": -1.33}]}, "other_charges'_lowest_forms,_with_electrons_at_the_conduction_edge": {"0": {"away_Å": 6.0}, "−1": {"away_Å": 0.0, "over_this_start,_with_that_move_but_no_barrier_eV": {"HSE06, relaxed": 1.78}}}, "search": "22 relaxations at neighbouring places, 23 NEBs and 23 saddles, some of which may be the same", "hops": [{"hop": "the spare oxide ion moves on", "the_spare's_place_moves,_whichever_O_takes_it,_by_Å": 5.06, "saddles_on_the_way": 2, "film's_change": {"furthest_move": "O by 1.85 Å", "move_over_0.5_Å": "9 O", "bonds_broken": "1 In–O, 1 Ga–O and 3 Zn–O", "bonds_made": "1 In–O, 2 Ga–O and 3 Zn–O"}, "saddle": {"its_unstable_mode_moves_most": "O", "moving_O's_metals": "Ga at 1.89 Å (5 O), Zn at 1.94 Å (4 O), Ga at 2.00 Å (5 O)", "atoms_within_3.5_Å_of_the_moving_O_xyz": "O 0.00 0.00 0.00; Ga -0.02 -0.52 1.82; Zn -0.54 0.82 -1.67; Ga 1.76 0.94 0.08; O 1.43 0.87 -1.86; O 1.85 0.03 1.75; Zn 1.44 -1.11 -1.93; Ga -0.93 2.26 1.06; O -0.93 1.02 2.41; O -0.85 -2.25 1.40; O -0.96 2.62 -0.84; O 0.97 2.59 0.91; Zn -2.67 -1.72 0.76; Zn 0.75 -3.23 0.76; O -2.03 0.29 -2.72; O 1.58 -2.88 -0.94", "imaginary_wavenumber_cm⁻¹": 104}, "end": {"it_is": "an oxide ion", "its_anions": [{"atom": "O", "its_metals_(and_how_many_O_each_has)": "Ga at 1.96 Å (5 O), Zn at 1.98 Å (4 O), Ga at 2.02 Å (5 O), Zn at 2.09 Å (5 O)", "Bader_charge_e": -1.3}]}, "end_over_the_start_eV": {"r²SCAN": 0.98, "HSE06": 1.04, "DD-PBE0": 1.05, "HISS": 1.11, "HSE06, relaxed": 1.04}, "barrier_eV": {"r²SCAN": 1.15, "HSE06": 1.19, "DD-PBE0": 1.2, "HISS": 1.23, "HSE06, relaxed": 1.19}, "barrier's_range_across_methods": {"eV": 0.08, "percent_of_their_mean": 7}, "zero-point_change_eV": 0.0, "other_saddles_that_slow_it": [{"over_r²SCAN's_highest_eV": {"r²SCAN": -0.03, "HSE06": -0.05, "DD-PBE0": -0.06, "HISS": -0.07}, "imaginary_wavenumber_cm⁻¹": 40, "zero-point_change_eV": 0.01, "prefactor_THz": {"100 °C": 9.6, "250 °C": 11.0, "400 °C": 11.0}}], "rates": {"100 °C": {"prefactor_THz": 15.0, "log10_of_the_rate_per_second": {"r²SCAN": -2.5, "HSE06": -3.0, "DD-PBE0": -3.1, "HISS": -3.4, "HSE06, relaxed": -3.0}, "range_in_decades": 1.0}, "250 °C": {"prefactor_THz": 16.0, "log10_of_the_rate_per_second": {"r²SCAN": 1.9, "HSE06": 1.6, "DD-PBE0": 1.5, "HISS": 1.3, "HSE06, relaxed": 1.6}, "range_in_decades": 0.6}, "400 °C": {"prefactor_THz": 17.0, "log10_of_the_rate_per_second": {"r²SCAN": 4.4, "HSE06": 4.1, "DD-PBE0": 4.1, "HISS": 3.9, "HSE06, relaxed": 4.1}, "range_in_decades": 0.5}}, "notes": ["Its rates count the other saddle given too, while the barrier and the prefactor beside them are those of r²SCAN's highest alone. A height over it is from single points at both saddles, as the search left them, with spin tested only at a narrow gap. Relaxed HSE06 takes HSE06's."]}, {"hop": "the spare oxide ion moves on", "the_spare's_place_moves,_whichever_O_takes_it,_by_Å": 4.0, "saddles_on_the_way": 2, "film's_change": {"furthest_move": "O by 1.68 Å", "move_over_0.5_Å": "6 O and 3 Zn", "bonds_broken": "2 In–O, 3 Ga–O and 5 Zn–O", "bonds_made": "2 In–O, 1 Ga–O and 4 Zn–O"}, "saddle": {"its_unstable_mode_moves_most": "Zn", "moving_O's_metals": "Zn at 1.93 Å (4 O), In at 2.20 Å (6 O)", "atoms_within_3.5_Å_of_the_moving_O_xyz": "O 0.00 0.00 0.00; Zn 0.51 -1.75 0.65; In -1.41 0.22 1.67; Zn 2.37 0.69 -1.08; Zn -2.46 0.61 -1.07; O -1.59 -1.95 1.16; O 0.32 0.16 2.88; O -1.28 1.37 -2.30; Ga -0.24 0.02 -2.96; Zn 2.17 -0.10 2.18; O -0.55 -1.71 -2.64; O 3.15 0.28 0.56; O 1.67 0.34 -2.86; O -1.57 2.38 1.97; O -3.33 0.84 0.66", "imaginary_wavenumber_cm⁻¹": 74}, "end": {"it_is": "an oxide ion", "its_anions": [{"atom": "O", "its_metals_(and_how_many_O_each_has)": "Ga at 1.97 Å (5 O), Zn at 2.02 Å (4 O), In at 2.12 Å (6 O), Zn at 2.12 Å (5 O)", "Bader_charge_e": -1.31}]}, "end_over_the_start_eV": {"r²SCAN": 1.26, "HSE06": 1.29, "DD-PBE0": 1.31, "HISS": 1.36, "HSE06, relaxed": 1.26}, "barrier_eV": {"r²SCAN": 1.45, "HSE06": 1.51, "DD-PBE0": 1.53, "HISS": 1.61, "HSE06, relaxed": 1.5}, "barrier's_range_across_methods": {"eV": 0.16, "percent_of_their_mean": 10}, "zero-point_change_eV": 0.0, "rates": {"100 °C": {"prefactor_THz": 8.9, "log10_of_the_rate_per_second": {"r²SCAN": -6.7, "HSE06": -7.4, "DD-PBE0": -7.7, "HISS": -8.8, "HSE06, relaxed": -7.3}, "range_in_decades": 2.1}, "250 °C": {"prefactor_THz": 9.6, "log10_of_the_rate_per_second": {"r²SCAN": -1.0, "HSE06": -1.5, "DD-PBE0": -1.8, "HISS": -2.5, "HSE06, relaxed": -1.5}, "range_in_decades": 1.5}, "400 °C": {"prefactor_THz": 9.9, "log10_of_the_rate_per_second": {"r²SCAN": 2.1, "HSE06": 1.7, "DD-PBE0": 1.5, "HISS": 0.9, "HSE06, relaxed": 1.8}, "range_in_decades": 1.2}}}], "barriers_of_the_other_hops_that_were_found,_in_r²SCAN_at_the_lower_cutoff_eV": [1.5, 1.79, 1.96, 2.07]}, {"charge": "0", "start": {"it_is": "a peroxide ion", "bonds": ["O–O at 1.501 Å"], "its_anions": [{"atom": "O", "its_metals_(and_how_many_O_each_has)": "Ga at 1.91 Å (4 O), Zn at 2.08 Å (5 O)", "Bader_charge_e": -0.76}, {"atom": "O", "its_metals_(and_how_many_O_each_has)": "Zn at 1.99 Å (4 O), Zn at 2.01 Å (4 O)", "Bader_charge_e": -0.71}]}, "other_charges'_lowest_forms,_with_electrons_at_the_conduction_edge": {"−1": {"away_Å": 6.0, "over_this_start,_with_that_move_but_no_barrier_eV": {"HSE06, relaxed": -1.04}}, "−2": {"away_Å": 6.0}}, "search": "36 relaxations at neighbouring places, 15 NEBs and 18 saddles, some of which may be the same", "hops": [{"hop": "the O–O bond passes to another pair of O", "saddles_on_the_way": 1, "film's_change": {"furthest_move": "O by 1.93 Å", "move_over_0.5_Å": "3 O", "bonds_broken": "1 Ga–O and 1 Zn–O", "bonds_made": "1 Zn–O"}, "saddle": {"its_unstable_mode_moves_most": "O", "bonds": ["O–O at 2.043 Å", "O–O at 1.889 Å"], "its_anions": [{"atom": "O", "its_metals_(and_how_many_O_each_has)": "Ga at 1.86 Å (4 O), Zn at 1.98 Å (4 O), Zn at 2.01 Å (4 O)", "Bader_charge_e": -1.11}, {"atom": "O", "its_metals_(and_how_many_O_each_has)": "Ga at 1.90 Å (4 O), Zn at 2.03 Å (5 O), In at 2.24 Å (5 O)", "Bader_charge_e": -0.99}, {"atom": "O", "its_metals_(and_how_many_O_each_has)": "Zn at 1.92 Å (4 O), Zn at 2.13 Å (5 O)", "Bader_charge_e": -0.67}], "moving_O's_metals": "Zn at 1.92 Å (4 O), Zn at 2.13 Å (5 O)", "atoms_within_3.5_Å_of_the_moving_O_xyz": "O 0.00 0.00 0.00; O -1.71 -0.39 0.70; Zn -0.12 1.50 1.19; O 1.69 0.64 -0.95; Zn -0.91 -1.87 -0.45; Ga 1.15 -1.37 1.83; Ga 1.21 -0.48 -2.34; O 0.15 0.12 2.68; O 0.12 -2.63 0.99; O -0.04 -1.80 -2.28; O -1.93 0.46 -2.21; O -1.92 2.29 0.63; Zn 1.39 2.60 -1.00; Ga -1.75 -0.41 2.60; In -3.07 0.91 -0.52; O 2.83 -0.87 1.33; O 0.77 3.16 0.82; Zn 3.36 -0.36 -0.42", "imaginary_wavenumber_cm⁻¹": 304}, "end": {"it_is": "a peroxide ion", "bonds": ["O–O at 1.493 Å"], "its_anions": [{"atom": "O", "its_metals_(and_how_many_O_each_has)": "Zn at 1.92 Å (5 O), Zn at 1.97 Å (5 O)", "Bader_charge_e": -0.7}, {"atom": "O", "its_metals_(and_how_many_O_each_has)": "Ga at 1.91 Å (4 O), In at 2.29 Å (5 O), Zn at 2.47 Å (5 O)", "Bader_charge_e": -0.73}]}, "end_over_the_start_eV": {"r²SCAN": 0.6, "HSE06": 0.63, "DD-PBE0": 0.65, "HISS": 0.7}, "barrier_eV": {"r²SCAN": 1.03, "HSE06": 1.44, "DD-PBE0": 1.53, "HISS": 1.82, "HSE06, relaxed": 1.44}, "barrier's_range_across_methods": {"eV": 0.79, "percent_of_their_mean": 54}, "zero-point_change_eV": -0.04, "rates": {"100 °C": {"prefactor_THz": 9.3, "log10_of_the_rate_per_second": {"r²SCAN": -0.9, "HSE06": -6.5, "DD-PBE0": -7.6, "HISS": -11.6, "HSE06, relaxed": -6.4}, "range_in_decades": 10.7}, "250 °C": {"prefactor_THz": 7.5, "log10_of_the_rate_per_second": {"r²SCAN": 3.0, "HSE06": -1.0, "DD-PBE0": -1.8, "HISS": -4.6, "HSE06, relaxed": -1.0}, "range_in_decades": 7.6}, "400 °C": {"prefactor_THz": 6.9, "log10_of_the_rate_per_second": {"r²SCAN": 5.1, "HSE06": 2.1, "DD-PBE0": 1.4, "HISS": -0.8, "HSE06, relaxed": 2.1}, "range_in_decades": 5.9}}, "notes": ["At the end, relaxing in HSE06 led to another structure, with a move of 0.9 Å, so that has no value."]}], "barriers_of_the_other_hops_that_were_found,_in_r²SCAN_at_the_lower_cutoff_eV": [1.29, 1.5, 2.12], "notes": ["r²SCAN's search found a way at about 0.79 eV on which its charge or spin doesn't stay in place, and which isn't counted.", "In r²SCAN, HSE06, DD-PBE0, HISS and relaxed HSE06, another charge's lowest form lies under the top of every hop that was found, so it may sooner change its charge in a film that has free electrons. Doing so in place may take more."]}], "note_on_the_runs": "A run of rough relaxations has up to four, with the time of all and the steps of the longest.", "run_times": ["rough r²SCAN relaxations of a search, in our DFT code, 45 runs (163 atoms): 226 to 1,547 s each on 4 vCPUs (AMD EPYC, Intel Xeon).", "rough r²SCAN bands, with their saddles and descents, in our DFT code, 93 runs (163 atoms): 115 to 5,393 s each on 4 vCPUs (AMD EPYC, Intel Xeon).", "r²SCAN saddle search and single point, in our DFT code, 3 runs (163 atoms): 286 to 633 s each on 8 vCPUs (AMD EPYC, Intel Xeon).", "single points in HSE06, DD-PBE0, HISS, with the search for lower states, in our DFT code, 6 runs (163 atoms): 38 to 53 s each on one H100.", "HSE06 saddle search and single point, in our DFT code, 3 runs (163 atoms): 29 to 38 s each on one H100.", "r²SCAN relaxation and single point, in our DFT code, 3 runs (163 atoms): 180 to 228 s each on 8 vCPUs (AMD EPYC).", "HSE06 relaxation and single point, in our DFT code, 3 runs (163 atoms): 21 to 25 s each on one H100.", "the whole cell's rough r²SCAN force constants, by finite differences, in our DFT code, 6 runs (163 atoms): 166 to 226 s each on one H100.", "single points in r²SCAN, HSE06, DD-PBE0, HISS, with the search for lower states, in our DFT code, 2 runs (163 atoms): 40 to 51 s each on one H100."]}